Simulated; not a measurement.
{"series": "added X (15.6 per nm², or 3/2 for each (1×1) cell of the unreconstructed face), on bare cubic TaN(100)", "what_changes": "the halogen X", "about": "These values are gathered from the members' own records, and the series may have further members that aren't given here. A pair of members is compared in the methods that have both. The methods disagree on it if two put it in opposite orders, each by more than any stated margin, and it's otherwise too close to tell if one is within that margin. Signs are counted likewise. A percentage is null where the mean size is within the margin. Agreement between methods doesn't show that they're right.", "quantities": [{"quantity": "the mean energy of 1/2 X₂(g) → X(surface), in eV", "methods_and_checks": ["r²SCAN+rVV10, on the lowest structures that a search on learned potentials and DFT's relaxations found. A mean or a change counts from the starting surface. RPBE and rev-vdW-DF2 are single points on the r²SCAN+rVV10 structures and lattice, and of those only rev-vdW-DF2 has dispersion. The cell keeps the untreated lattice, so a modified layer can be strained. Energies have no zero-point, thermal or spin–orbit terms, and none is a barrier. These values haven't been checked against measurements. "], "members": [{"member": "F", "note": "Back bonds broken in the cell: 16. Added atoms that lie beneath a neighbour: 8. Atoms other than H, N, O, S and halogens that lie over 1.2 Å from the starting places that they best match: 8 Ta (up to 4.1 Å; 8 lifted by over 1.5 Å, and at most 4.1). With so many moved, another matching of the atoms could give far fewer broken and new bonds. The added atoms have parted a group of 32 of its own atoms from the rest, so which atom came from where is unsure. Its own record lists a doubt.", "r²SCAN+rVV10": -4.68, "RPBE": -4.25, "rev-vdW-DF2": -4.33}, {"member": "Cl", "note": "Back bonds broken in the cell: 16. Added atoms that lie beneath a neighbour: 8. Atoms other than H, N, O, S and halogens that lie over 1.2 Å from the starting places that they best match: 8 Ta (up to 5.0 Å; 8 lifted by over 1.5 Å, and at most 4.9). With so many moved, another matching of the atoms could give far fewer broken and new bonds. The added atoms have parted a group of 32 of its own atoms from the rest, so which atom came from where is unsure. Its own record lists a doubt.", "r²SCAN+rVV10": -2.42, "RPBE": -1.88, "rev-vdW-DF2": -2.16}], "agreement": {"margin": 0.03, "all methods": {"on_each_member's_sign": {"agree": 2, "disagree": 0}, "on_each_pair's_order": {"agree": 1, "disagree": 0}}, "RPBE against r²SCAN+rVV10": {"on_each_member's_sign": {"agree": 2, "disagree": 0}, "on_each_pair's_order": {"agree": 1, "disagree": 0}, "mean_difference": 0.485, "mean_absolute_difference_as_percent_of_the_mean_size": 13.7, "mean_absolute_difference_in_changes_between_members_as_percent_of_their_mean_size": 4.9}, "rev-vdW-DF2 against r²SCAN+rVV10": {"on_each_member's_sign": {"agree": 2, "disagree": 0}, "on_each_pair's_order": {"agree": 1, "disagree": 0}, "mean_difference": 0.305, "mean_absolute_difference_as_percent_of_the_mean_size": 8.6, "mean_absolute_difference_in_changes_between_members_as_percent_of_their_mean_size": 4.0}}}, {"quantity": "the change of the work function, in eV", "methods_and_checks": ["r²SCAN+rVV10, on the lowest structures that a search on learned potentials and DFT's relaxations found. A mean or a change counts from the starting surface. RPBE and rev-vdW-DF2 are single points on the r²SCAN+rVV10 structures and lattice, and of those only rev-vdW-DF2 has dispersion. The cell keeps the untreated lattice, so a modified layer can be strained. Energies have no zero-point, thermal or spin–orbit terms, and none is a barrier. These values haven't been checked against measurements. A rebuilt layer's shift of levels depends on the structure that its search ended in, which all the methods share. In 76 such layers a second search moved it by a mean 22% (0.24 eV) in r²SCAN+rVV10, and by up to 2 eV, with a change of sign. It moved 78 plain overlayers' shifts by a mean 4%, and seven of those by 0.05 to 0.5 eV."], "members": [{"member": "F", "note": "Its own record lists a doubt.", "r²SCAN+rVV10": 2.13, "RPBE": 2.09, "rev-vdW-DF2": 1.95}, {"member": "Cl", "note": "Its own record lists a doubt.", "r²SCAN+rVV10": 2.79, "RPBE": 2.74, "rev-vdW-DF2": 2.49}], "agreement": {"margin": 0.03, "all methods": {"on_each_member's_sign": {"agree": 2, "disagree": 0}, "on_each_pair's_order": {"agree": 1, "disagree": 0}}, "RPBE against r²SCAN+rVV10": {"on_each_member's_sign": {"agree": 2, "disagree": 0}, "on_each_pair's_order": {"agree": 1, "disagree": 0}, "mean_difference": -0.045, "mean_absolute_difference_as_percent_of_the_mean_size": 1.8, "mean_absolute_difference_in_changes_between_members_as_percent_of_their_mean_size": 1.5}, "rev-vdW-DF2 against r²SCAN+rVV10": {"on_each_member's_sign": {"agree": 2, "disagree": 0}, "on_each_pair's_order": {"agree": 1, "disagree": 0}, "mean_difference": -0.24, "mean_absolute_difference_as_percent_of_the_mean_size": 9.8, "mean_absolute_difference_in_changes_between_members_as_percent_of_their_mean_size": 18.2}}}, {"quantity": "the energy to take off TaX(g), in eV", "methods_and_checks": ["r²SCAN+rVV10. Each value is one local removal from the lowest structure that a search found, with ligands from within 5 Å. What stays behind was only relaxed, so a value is an upper bound, and can jump by several eV between members with the atom that was within reach and how well its hole heals. All the methods share those structures, so their agreement doesn't make such a jump a trend in etching. None has been checked against a measurement. RPBE and rev-vdW-DF2 are single points on the r²SCAN+rVV10 structures and lattice, and of those only rev-vdW-DF2 has dispersion. The cell keeps the untreated lattice, so a modified layer can be strained. Energies have no zero-point, thermal or spin–orbit terms, and none is a barrier."], "members": [{"member": "F", "note": "Bonds cut: 5 Ta–N and 1 Ta–F. It had none of its 1 ligand, and took 1 from other atoms. Its own record lists a doubt.", "r²SCAN+rVV10": 7.64, "RPBE": 5.95, "rev-vdW-DF2": 7.31}, {"member": "Cl", "note": "Bonds cut: 5 Ta–N. It had 1 of its 1 ligand already. Its own record lists a doubt.", "r²SCAN+rVV10": 8.01, "RPBE": 6.44, "rev-vdW-DF2": 8.1}], "agreement": {"margin": 0.03, "all methods": {"on_each_member's_sign": {"agree": 2, "disagree": 0}, "on_each_pair's_order": {"agree": 1, "disagree": 0}}, "RPBE against r²SCAN+rVV10": {"on_each_member's_sign": {"agree": 2, "disagree": 0}, "on_each_pair's_order": {"agree": 1, "disagree": 0}, "mean_difference": -1.63, "mean_absolute_difference_as_percent_of_the_mean_size": 20.8, "mean_absolute_difference_in_changes_between_members_as_percent_of_their_mean_size": 32.4}, "rev-vdW-DF2 against r²SCAN+rVV10": {"on_each_member's_sign": {"agree": 2, "disagree": 0}, "on_each_pair's_order": {"agree": 1, "disagree": 0}, "mean_difference": -0.12, "mean_absolute_difference_as_percent_of_the_mean_size": 2.7, "mean_absolute_difference_in_changes_between_members_as_percent_of_their_mean_size": 113.5}}}, {"quantity": "the energy to take off TaX₅(g), in eV", "methods_and_checks": ["r²SCAN+rVV10. Each value is one local removal from the lowest structure that a search found, with ligands from within 5 Å. What stays behind was only relaxed, so a value is an upper bound, and can jump by several eV between members with the atom that was within reach and how well its hole heals. All the methods share those structures, so their agreement doesn't make such a jump a trend in etching. None has been checked against a measurement. RPBE and rev-vdW-DF2 are single points on the r²SCAN+rVV10 structures and lattice, and of those only rev-vdW-DF2 has dispersion. The cell keeps the untreated lattice, so a modified layer can be strained. Energies have no zero-point, thermal or spin–orbit terms, and none is a barrier."], "members": [{"member": "F", "note": "Bonds cut: 7 Ta–F and 5 Ta–N. It had none of its 5 ligands, and took 5 from other atoms. With the rest in its lowest known form it would be 3.75 eV in r²SCAN+rVV10, by a run with a doubt. Its own record lists a doubt.", "r²SCAN+rVV10": 6.91, "RPBE": 3.89, "rev-vdW-DF2": 5.79}, {"member": "Cl", "note": "Bonds cut: 5 Ta–N and 6 Ta–Cl. It had none of its 5 ligands, and took 5 from other atoms. With the rest in its lowest known form it would be 1.66 eV in r²SCAN+rVV10, by a run with a doubt. Its own record lists a doubt.", "r²SCAN+rVV10": 7.05, "RPBE": 3.15, "rev-vdW-DF2": 6.15}], "agreement": {"margin": 0.03, "all methods": {"on_each_member's_sign": {"agree": 2, "disagree": 0}, "on_each_pair's_order": {"agree": 0, "disagree": 1}}, "RPBE against r²SCAN+rVV10": {"on_each_member's_sign": {"agree": 2, "disagree": 0}, "on_each_pair's_order": {"agree": 0, "disagree": 1}, "mean_difference": -3.46, "mean_absolute_difference_as_percent_of_the_mean_size": 49.6, "mean_absolute_difference_in_changes_between_members_as_percent_of_their_mean_size": 628.6}, "rev-vdW-DF2 against r²SCAN+rVV10": {"on_each_member's_sign": {"agree": 2, "disagree": 0}, "on_each_pair's_order": {"agree": 1, "disagree": 0}, "mean_difference": -1.01, "mean_absolute_difference_as_percent_of_the_mean_size": 14.5, "mean_absolute_difference_in_changes_between_members_as_percent_of_their_mean_size": 157.1}}}]}